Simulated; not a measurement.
{"material": "Cmcm TiSi₂(021) on R-3m RbDyO₂(10-14)", "family": "metals on semiconductors and insulators", "design": {"substrate": "RbDyO2", "film": "TiSi2 Cmcm", "fit": 1}, "method": "One abrupt interface between two stoichiometric slabs in vacuum, at 0 K, with the film strained to the substrate. Indices are on the axes of each space group's standard setting. Each crystal was relaxed beforehand in r²SCAN+rVV10 in VASP. The learned potential PET-MAD ranked its faces and endings, and with D3 chose the arrangement, and but for magnetic metals and some other magnets set the film's thinning and inner displacements and each slab's far face, which DFT holds as they are. r²SCAN+rVV10 in our DFT code (PAW, 480 eV, dipole correction) relaxed up to 6 Å on each side of the interface, and the same atoms of each slab alone, for up to three pairs of endings. The values are those of the pair with the highest work of separation less the cost of its two cuts, which is the potential's less what the bare slabs gain in DFT. Band edges are those of the unstrained bulk crystals in HSE06, plus any spin–orbit shift from r²SCAN in VASP, lined up by the atoms' potentials in each slab's middle, and followed to the interface along any field there.", "check_against_measurements": {"summary": "The barriers were compared with published measurements on 249 pairs, whatever face was measured and with a pair's two barriers related by its measured gap, and were 0.45 eV off for electrons and 0.53 for holes (root mean square), with the largest misses on wide gaps. Their differences between two substrates under one metal beat predicting none, though for electrons only narrowly without the gaps of over 5 eV, but those between two metals on one substrate didn't: they were 0.44 eV off against 0.38, though 70% of those measured at 0.2 eV or more had the right sign. The works were compared with those of 62 pairs, mostly from liquid drops on ceramics or glass and then raised by 28% (the median by which the solid metals' calculated surface energies exceed their liquids' measured surface tensions), and were 0.76 J/m² too high on average, most of all on nitrides, SiC and diamond, and their differences were worse than predicting none (1.04 against 0.54 J/m²). The dipole is unchecked. Where two metals' barriers were calculated to differ by 0.65 eV or more, the measured difference was typically a third of that, so a ranking of metals is the calculation's, and may not hold in real contacts. The 25 electron barriers that were calculated at 0.6 eV or less, with 1.5 eV or more for holes, were 0.5 eV too low on average. About a fifth of the library was added after this comparison: most of its magnets, ordered alloys and semimetals, every crystal of over 24 atoms, and those with Pr, Nd or a noble gas. Eleven electron barriers with those metals, seven of them Cr's, were then 0.77 eV off, or 0.43 without Cr on BN, which was 2.2 eV too low. Three more were stopped unfinished.", "properties": {"electron barrier": {"bar": "missed, with an error in a change of substrate of 0.63 eV, against a bar of 0.40 and 1.31 for predicting no change", "least_change_taken_as_resolved": "0.65 eV"}, "hole barrier": {"bar": "missed, with an error in a change of substrate of 0.80 eV, against a bar of 0.40 and 1.71 for predicting no change", "least_change_taken_as_resolved": "0.8 eV"}}, "failed": {"a barrier's change between two metals on one substrate": "an error of 0.44 eV, against a bar of 0.40 and 0.38 for predicting no change", "work of separation": "an error in a change of 1.04 J/m², against a bar of 0.45 and 0.54 for predicting no change"}}, "known_limit": "Against measurements of liquid metals on crystals with a gap, this method's works of separation did worse than predicting no change. They are those of ideal, clean faces, and can be many times the measured ones, above all on diamond, SiC and nitrides. Where our DFT code holds a lanthanide's 4f shell in the core, it uses pslibrary's PAW files with an added f projector. That projector was set by agreement with VASP, so a repeat in VASP isn't wholly independent.", "warnings": ["The 4f electrons of Dy are held in the core, as for a trivalent atom, by pslibrary's PAW files with an added f projector that was set by agreement with VASP.", "Nothing tests how far the two crystals would react in time, or whether this interface could be grown. Other faces, endings or oxygen contents can give very different values."], "caution": "Some of these results are doubtful; see the notes after them.", "substrate": {"formula": "RbDyO2", "space_group": "R-3m", "lattice_lengths_A": [3.466, 3.466, 19.428], "face": "(10-14)", "cells_in_the_ending": 1, "outer_planes_before_relaxing": "RbDyO, O at 0.5 Å, RbDyO at 2.7 Å", "on_the_relaxed_bare_face": "each element's outermost atom lies at a depth of 0.0 Å for Rb, 0.2 Å for O and 0.5 Å for Dy", "hse06_gap_eV": 5.04, "r2scan_rvv10_gap_without_spin_orbit_coupling_eV": 4.04, "spin_orbit_coupling_included": true, "bare_ionisation_energy_eV": 4.73, "bare_electron_affinity_eV": -0.31}, "film": {"formula": "TiSi2", "space_group": "Cmcm", "lattice_lengths_A": [3.522, 13.501, 3.563], "face": "(021)", "cells_in_the_ending": 1, "outer_planes_before_relaxing": "Si, Si at 0.4 Å, Ti₂ at 1.2 Å, Si at 1.9 Å", "on_the_relaxed_bare_face": "each element's outermost atom lies at a depth of 0.0 Å for Si and 1.0 Å for Ti", "note": "The lattice lengths are the unstrained crystal's, and the bare levels the strained film's.", "bare_work_function_eV": 4.89}, "fit": "2 cells of TiSi₂(021) on 2 of RbDyO₂(10-14), with [100] along [1-210], in 52.8 Å² and 112 atoms; the film is strained by −0.3% and −1.6% in the plane and +0.7% along its normal", "values": {"electron_barrier_eV": 1.3, "hole_barrier_eV": 3.73, "work_of_separation_J_per_m2": 1.22, "shortest_distance_across_A": 1.76, "interface_dipole_eV": 3.9}, "standard_errors": {}, "definitions": {"electron_barrier_eV": "The substrate's conduction edge less the Fermi level.", "hole_barrier_eV": "The Fermi level less the substrate's valence edge.", "work_of_separation_J_per_m2": "The energy to part the interface into two relaxed slabs, with the film still strained.", "shortest_distance_across_A": "The shortest distance between an atom of the substrate and one of the film.", "interface_dipole_eV": "How far joining raises the film's levels against the substrate's, from where a common vacuum level puts them."}, "search": ["the learned potential PET-MAD, with D3's dispersion, relaxed 32 placings, and has a work of separation of 1.35 J/m² for this one", "RbDyO₂ ends, before relaxing and in one cell of its face, in RbDyO, O at 0.5 Å, RbDyO at 2.7 Å", "TiSi₂ ends, before relaxing and in one cell of its face, in Si, Si at 0.4 Å, Ti₂ at 1.2 Å, Si at 1.9 Å", "the potential has no spin, and was given Y in place of Dy"], "other_endings": [], "bonding": "shortest distance across 1.76 Å (Si–O, the film's atom first); contacts within 1.17 times their covalent radii and 0.7 Å of both atoms' shortest: Si–O 3.8 per nm² at 1.76 Å, Si–Dy 3.8 per nm² at 3.29 Å, Si–Rb 3.8 per nm² at 3.40 Å, Ti–Rb 3.8 per nm² at 3.53 Å, Ti–Dy 3.8 per nm² at 3.73 Å", "structure": {"cell_A": [[3.466, 0.0, 0.0], [0.0, 15.226, 0.0], [0.0, 0.0, 46.08]], "symbols": "O Rb Dy O O Rb Dy O O Rb Dy O O Rb Dy O O Rb Dy O O Rb Dy O O Rb Dy O O Rb Dy O O Rb Dy O O Rb Dy O O Rb Dy O O Rb Dy O O Rb Dy O O Rb Dy O O Rb Dy O O Rb Dy O Si Si Ti Ti Si Si Si Si Ti Ti Si Si Si Si Ti Ti Si Si Si Si Ti Ti Si Si Si Si Ti Ti Si Si Si Si Ti Ti Si Si Si Si Ti Ti Si Si Si Si Ti Ti Si Si", "substrate_atoms": 64, "positions_from_the_learned_potential_A": [[3.46, 6.51, 7.08], [1.74, 4.13, 6.79], [1.73, 0.28, 7.34], [3.46, 1.85, 7.45], [1.73, 0.47, 9.52], [0.0, 5.7, 9.73], [3.47, 2.0, 9.72], [1.73, 3.46, 10.01], [3.47, 2.03, 12.06], [1.73, 7.33, 12.31], [1.73, 3.53, 12.31], [3.47, 5.03, 12.56], [1.73, 3.61, 14.62], [3.47, 1.3, 14.87], [3.47, 5.11, 14.87], [1.73, 6.61, 15.11], [3.47, 5.19, 17.17], [1.73, 2.88, 17.42], [1.73, 6.68, 17.42], [3.47, 0.57, 17.67], [1.73, 6.76, 19.72], [3.47, 4.46, 19.97], [3.47, 0.65, 19.97], [1.73, 2.15, 20.22], [0.06, 0.74, 22.29], [1.77, 6.06, 22.67], [1.82, 2.23, 22.5], [0.11, 3.75, 22.91], [1.9, 2.25, 24.75], [0.06, 0.07, 25.26], [0.18, 3.54, 25.19], [2.07, 5.15, 25.6], [3.46, 14.12, 7.08], [1.74, 11.75, 6.79], [1.73, 7.9, 7.34], [3.46, 9.46, 7.45], [1.73, 8.08, 9.52], [0.0, 13.31, 9.73], [3.47, 9.62, 9.72], [1.73, 11.07, 10.01], [3.47, 9.64, 12.06], [1.73, 14.95, 12.31], [1.73, 11.14, 12.31], [3.47, 12.64, 12.56], [1.73, 11.22, 14.62], [3.47, 8.91, 14.87], [3.47, 12.72, 14.87], [1.73, 14.22, 15.11], [3.47, 12.8, 17.17], [1.73, 10.49, 17.42], [1.73, 14.3, 17.42], [3.47, 8.18, 17.67], [1.73, 14.38, 19.72], [3.47, 12.07, 19.97], [3.47, 8.26, 19.97], [1.73, 9.76, 20.22], [3.41, 8.36, 22.29], [1.71, 13.67, 22.68], [1.65, 9.84, 22.51], [3.35, 11.36, 22.92], [1.57, 9.87, 24.75], [3.43, 7.68, 25.25], [3.28, 11.16, 25.19], [1.39, 12.76, 25.6], [0.87, 8.14, 39.29], [0.87, 11.61, 38.94], [2.6, 6.51, 38.23], [2.6, 9.75, 38.0], [2.6, 12.32, 37.39], [0.87, 7.91, 36.97], [0.86, 10.14, 36.17], [2.6, 5.58, 35.77], [2.6, 8.14, 35.09], [2.6, 11.44, 34.82], [0.87, 6.37, 34.2], [0.87, 9.5, 33.84], [0.87, 11.71, 32.98], [2.59, 7.22, 32.63], [2.6, 9.78, 31.99], [2.62, 13.07, 31.72], [0.85, 8.0, 31.06], [0.89, 11.09, 30.66], [2.55, 5.66, 29.81], [2.58, 8.88, 29.45], [2.67, 11.46, 28.85], [0.8, 7.06, 28.64], [0.84, 9.62, 27.92], [1.18, 13.06, 27.31], [2.6, 0.52, 39.29], [2.6, 4.0, 38.94], [0.87, 14.12, 38.23], [0.86, 2.14, 38.0], [0.87, 4.71, 37.39], [2.6, 0.3, 36.97], [2.6, 2.53, 36.17], [0.87, 13.2, 35.77], [0.87, 0.52, 35.09], [0.86, 3.82, 34.82], [2.6, 13.98, 34.2], [2.6, 1.89, 33.84], [2.6, 4.1, 32.98], [0.88, 14.83, 32.63], [0.87, 2.16, 31.99], [0.85, 5.45, 31.72], [2.62, 0.39, 31.06], [2.57, 3.48, 30.66], [0.92, 13.28, 29.82], [0.89, 1.27, 29.45], [0.79, 3.85, 28.85], [2.67, 14.68, 28.64], [2.62, 2.0, 27.92], [2.28, 5.45, 27.31]], "relaxed_positions_A": [[3.46, 6.51, 7.08], [1.74, 4.13, 6.79], [1.73, 0.28, 7.34], [3.46, 1.85, 7.45], [1.73, 0.47, 9.52], [0.0, 5.7, 9.73], [3.47, 2.0, 9.72], [1.73, 3.46, 10.01], [3.47, 2.03, 12.06], [1.73, 7.33, 12.31], [1.73, 3.53, 12.31], [3.47, 5.03, 12.56], [1.73, 3.61, 14.62], [3.47, 1.3, 14.87], [3.47, 5.11, 14.87], [1.73, 6.61, 15.11], [3.47, 5.19, 17.17], [1.73, 2.88, 17.42], [1.73, 6.68, 17.42], [3.47, 0.57, 17.67], [1.73, 6.76, 19.72], [3.47, 4.46, 19.97], [3.47, 0.65, 19.97], [1.73, 2.15, 20.22], [0.06, 0.74, 22.26], [1.77, 6.06, 22.67], [1.81, 2.23, 22.51], [0.11, 3.75, 22.9], [1.9, 2.26, 24.72], [0.06, 0.06, 25.25], [0.19, 3.55, 25.17], [2.06, 5.14, 25.58], [3.46, 14.12, 7.08], [1.74, 11.75, 6.79], [1.73, 7.9, 7.34], [3.46, 9.46, 7.45], [1.73, 8.08, 9.52], [0.0, 13.31, 9.73], [3.47, 9.62, 9.72], [1.73, 11.07, 10.01], [3.47, 9.64, 12.06], [1.73, 14.95, 12.31], [1.73, 11.14, 12.31], [3.47, 12.64, 12.56], [1.73, 11.22, 14.62], [3.47, 8.91, 14.87], [3.47, 12.72, 14.87], [1.73, 14.22, 15.11], [3.47, 12.8, 17.17], [1.73, 10.49, 17.42], [1.73, 14.3, 17.42], [3.47, 8.18, 17.67], [1.73, 14.38, 19.72], [3.47, 12.07, 19.97], [3.47, 8.26, 19.97], [1.73, 9.76, 20.22], [3.41, 8.36, 22.26], [1.7, 13.67, 22.67], [1.65, 9.84, 22.51], [3.36, 11.36, 22.9], [1.57, 9.87, 24.72], [3.42, 7.67, 25.25], [3.28, 11.16, 25.17], [1.41, 12.75, 25.58], [0.87, 8.1, 39.32], [0.87, 11.58, 38.98], [2.6, 6.47, 38.26], [2.6, 9.72, 38.04], [2.6, 12.29, 37.43], [0.87, 7.88, 37.01], [0.86, 10.11, 36.2], [2.6, 5.55, 35.8], [2.6, 8.1, 35.13], [2.6, 11.4, 34.86], [0.87, 6.34, 34.23], [0.87, 9.47, 33.87], [0.87, 11.68, 33.02], [2.59, 7.19, 32.63], [2.6, 9.77, 32.01], [2.62, 13.04, 31.72], [0.85, 8.0, 31.05], [0.9, 11.09, 30.67], [2.54, 5.65, 29.8], [2.57, 8.88, 29.41], [2.67, 11.47, 28.84], [0.8, 7.06, 28.62], [0.83, 9.61, 27.89], [1.18, 13.03, 27.3], [2.6, 0.49, 39.32], [2.6, 3.97, 38.98], [0.87, 14.09, 38.26], [0.87, 2.1, 38.04], [0.87, 4.67, 37.43], [2.6, 0.27, 37.01], [2.6, 2.49, 36.2], [0.87, 13.16, 35.8], [0.87, 0.49, 35.13], [0.87, 3.79, 34.86], [2.6, 13.95, 34.23], [2.6, 1.85, 33.87], [2.6, 4.07, 33.02], [0.88, 14.81, 32.63], [0.86, 2.15, 32.0], [0.84, 5.42, 31.72], [2.62, 0.39, 31.05], [2.57, 3.48, 30.67], [0.93, 13.26, 29.8], [0.89, 1.27, 29.41], [0.79, 3.85, 28.84], [2.66, 14.67, 28.62], [2.63, 2.0, 27.89], [2.29, 5.42, 27.3]], "largest_force_eV_per_A": 0.024}, "notes_on_the_results": {"warnings": ["The slab of RbDyO₂ carries a field, by which its levels are put 0.12 eV lower at the interface than in its middle. The values are less sure for that."]}, "run_times": ["structure search with the learned potential PET-MAD and D3 (112 atoms): 256 s on 16 vCPUs (AMD EPYC).", "r²SCAN+rVV10 potentials and edges of a bulk crystal in our DFT code (4 atoms): 6 s on 16 vCPUs (AMD EPYC).", "HSE06 band edges of a bulk crystal in our DFT code (4 atoms): 16 s on 16 vCPUs (AMD EPYC).", "r²SCAN+rVV10 relaxation of a slab in our DFT code (112 atoms): 2,283 s on 16 vCPUs (AMD EPYC).", "r²SCAN+rVV10 single point of a slab in our DFT code, 3 runs (48 to 112 atoms): 16 to 252 s each on 16 vCPUs (AMD EPYC, Intel Xeon).", "r²SCAN+rVV10 relaxation of a slab in our DFT code, 2 runs (48 to 64 atoms): 40 to 63 s each on 16 vCPUs (AMD EPYC)."]}